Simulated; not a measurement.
{"reaction": "Ru(CH2CHCHCH2)(CO)2 + Si2H6 → Ru(CH2CHCHCH2)(SiH3)2(CO)2", "what": "Oxidative addition in the gas: the metal inserts into the Si–SiH3 bond of Si2H6.", "abbreviations": {"CH2CHCHCH2": "butadiene"}, "about": "One reaction of two uncharged molecules in the gas. The first is a precursor for atomic layer or chemical vapour deposition, a fragment of one or the product of its earlier exchanges, and the other a co-reactant, etchant, by-product or radical that it may meet. Such reactions run where doses overlap, and are only analogues of those on a surface. The reaction was listed by rule, so the same pair may react faster in another way, and its molecules may never have been made. Each is taken as a monomer, though some, such as BH3 and many of Al's, dimerise. Formulas show which atoms are joined, and no multiple bonds.", "method": {"program": "PySCF 2.15.1, in Gaussian basis sets with density fitting. Elements beyond Kr have scalar-relativistic core potentials, and lighter ones no relativity.", "search": "The learned potential OrbMol-v2 searched each molecule's shapes, conformers and spins. It sought the path from random guesses with the bonds half made, and by drawing the free molecules together, and followed each saddle down on both sides. Isomers of one complex are taken to interconvert freely.", "structures": "The lowest few forms of each molecule and the lowest path's saddles were relaxed in ωB97X-D3(BJ), in def2-TZVP with def2-SVP on C and H. So were that path's intermediates, and the reactants' complex and the deepest one where the potential binds them by over 34 kJ/mol, in one whole spin. That functional also gave the harmonic vibrations (by finite differences), the dipoles, the Mayer bond orders and the Hirshfeld charges, whose free atoms are spherical, spin-restricted Hartree–Fock ones.", "energies": "Single points on those structures in def2-TZVPD, with no counterpoise correction. ωB97M-V is the main method, and each molecule has the spin that is lowest in it. Open shells are unrestricted, and so is a singlet saddle, pair's complex or molecule with a partly filled d shell, where ωB97X-D3(BJ) finds that lower. Those states were tested for stability only in that functional, from which the others start. The d⁰ molecules of Cr, Ru and Os were tested too, unless a doubt says otherwise, but are taken as open shells only where all four functionals prefer that by 8 kJ/mol or more, since exact exchange favours it. Other singlet molecules are restricted and untested. r²SCAN has no exact exchange, and usually puts barriers too low. Spin–orbit coupling is left out, but for the levels of free O, OH and halogen atoms, which are from separate first-order PBE0 runs in our DFT code.", "thermal_terms": "Ideal gases at 1 bar, of rigid rotors with unscaled harmonic vibrations, each in one conformer. The entropy of modes under about 100 cm⁻¹ is damped by Grimme's formula. All the methods share these terms.", "rates": "Transition-state theory from the free reactants over each saddle, with Eckart's tunnelling. That is in series with their meeting, as hard spheres 5 Å across, and with the products' parting, by detailed balance with such a meeting (or for a single product, with its falling apart at kT/h). They're forward rates, in the limit of high pressure, with any complex in a steady state. An error of 10 kJ/mol changes one eightfold at 300 °C. The shared entropies' error can be tenfold too, and isn't in the spread."}, "known_errors": ["Against measurements on small molecules, ωB97M-V missed three of our five marks. Its reaction enthalpies are off by 7 kJ/mol on average (8%) in 27 cases with no transition metal, which passed, and by 20 (24%) in 14 with one, which missed. Its 16 rates of abstraction are off threefold on average, which passed. Its 12 other rates are off twentyfold, and their changes between like cases by 106%, which missed. The worst are its only two of transition metals: Ti(NMe2)4 with NH3 is ten million times too slow, for no known reason, and Fe(CO)4 with H2, which changes spin, 20,000 times too fast. Its 20 activation energies are off by 7 kJ/mol (42%), which missed. In that order CCSD(T), which lacks that Ti case, is off by 6%, 16%, elevenfold, eightfold and 21%. Four more cases have no calculated rate. Nearly all the rates are of silanes and germanes, and none is of Mo, W, Ru, Rh or Ir, nor of an exchange between centres, a silylation, an addition to an oxo or a transfer of O.", "In 47 random cases with a rate, most of them small, a separate search from other random starts gave one over ten times higher in 1 (2%), by 300,000 times, and over ten times lower in 2.", "DFT refines only the potential's lowest saddle for a stage, unless that fails. "], "molecules": {"Ru(CH2CHCHCH2)(CO)2": {"spin": "singlet", "charges_e": ["Ru +0.31"], "dipole_D": 2.43, "symmetry_number": 1}, "Si2H6": {"spin": "singlet", "reacting_bonds": ["Si–Si 2.33 Å, order 0.95"], "charges_e": ["Si +0.20"], "dipole_D": 0.0, "symmetry_number": 6}, "Ru(CH2CHCHCH2)(SiH3)2(CO)2": {"spin": "singlet", "reacting_bonds": ["Ru–Si 2.42 Å, order 0.70", "Ru–Si 2.43 Å, order 0.69"], "charges_e": ["Ru +0.24"], "dipole_D": 3.94, "symmetry_number": 1}}, "the_parted_bond_in_the_product": "Si–Si 2.81 Å, order 0.28", "reaction_enthalpy_at_298_K_kJ_mol": {"ωB97M-V": -148.7, "PW6B95-D3(BJ)": -135.1, "PBE0-D3(BJ)": -140.5, "r²SCAN-D4": -129.1, "range": "19.6 kJ/mol, 14% of their mean size", "signs": "agree"}, "of_which_zero_point_kJ_mol": 14.8, "reaction_entropy_at_298_K_J_mol_K": -192.0, "ωB97M-V_reaction_free_energy_at_1_bar_kJ_mol": {"100 °C": -76.9, "200 °C": -57.5, "300 °C": -38.2, "400 °C": -19.1}, "paths": [{"whole_spin": "singlet", "tries": 176, "path": "The lowest found. A lower one may exist.", "stages": [{"imaginary_mode_cm-1": "341i", "enthalpy_over_the_free_reactants_at_298_K_kJ_mol": {"ωB97M-V": -23.5, "PW6B95-D3(BJ)": -26.7, "PBE0-D3(BJ)": -30.2, "r²SCAN-D4": -27.5, "range": "6.7 kJ/mol, 25% of their mean size", "signs": "agree"}, "of_which_zero_point_kJ_mol": 6.0, "entropy_at_298_K_J_mol_K": -179.7, "parting": ["Si–Si 2.35 Å, order 0.86"], "forming": ["Ru–Si 3.03 Å, order 0.16", "Ru–Si 2.80 Å, order 0.25"], "charge_on_the_first_reactants_atoms_e": 0.06, "structure_Å": "Ru 0.00 0.00 0.00; C 0.86 -1.69 -0.91; H 0.09 -2.43 -1.15; H 1.58 -1.54 -1.72; C 1.38 -1.64 0.44; H 2.44 -1.51 0.68; C 0.41 -1.62 1.47; H 0.73 -1.38 2.49; C -0.98 -1.62 1.14; H -1.69 -1.41 1.95; H -1.36 -2.32 0.38; C -1.49 0.15 -1.14; O -2.34 0.06 -1.90; C 1.10 1.16 -1.02; O 1.77 1.84 -1.66; Si -1.97 2.02 1.10; H -1.95 2.74 -0.19; H -2.45 3.02 2.11; H -2.95 0.92 1.14; Si 0.11 1.75 2.18; H -0.25 1.28 3.54; H 0.59 3.15 2.22; H 1.26 0.94 1.71"}], "lowest_complexes_found": [{"what": "the reactants' complex", "enthalpy_over_the_free_reactants_at_298_K_kJ_mol": {"ωB97M-V": -119.9, "PW6B95-D3(BJ)": -110.1, "PBE0-D3(BJ)": -121.3, "r²SCAN-D4": -113.9, "range": "11.2 kJ/mol, 10% of their mean size", "signs": "agree"}, "entropy_at_298_K_J_mol_K": -175.2, "parting": ["Si–Si 2.33 Å, order 0.93"], "forming": ["Ru–Si 2.42 Å, order 0.68", "Ru–Si 3.82 Å, order 0.03"], "other_bonds_between_the_two": ["Ru–H 1.64 Å, order 0.56"], "charge_on_the_first_reactants_atoms_e": 0.17}]}], "rates": {"°C": [100, 200, 300, 400], "log10_rate_constant_cm3_per_molecule_and_s": {"ωB97M-V": [-12.6, -13.2, -13.5, -13.7], "PW6B95-D3(BJ)": [-12.1, -12.8, -13.2, -13.5], "PBE0-D3(BJ)": [-11.6, -12.4, -12.9, -13.2], "r²SCAN-D4": [-12.0, -12.7, -13.1, -13.4], "range": [1.0, 0.8, 0.6, 0.5]}, "ωB97M-V_log10_chance_per_collision": [-3.1, -3.7, -4.1, -4.3], "ωB97M-V_limited_at_300_°C_by": "a saddle", "ωB97M-V_tunnelling_factor_at_the_highest_saddle": [1.0, 1.0, 1.0, 1.0]}, "doubts": ["A single product has to lose its energy in collisions, so at a reactor's low pressure the rate can be far lower, or the product may fall apart in another way.", "Some of these results are doubtful; see the notes after them."], "notes_on_the_results": {"doubts": ["Its highest saddle lies below the free reactants in electronic energy, where transition-state theory overstates the rate. No barrier was sought on the way into the complex before it.", "In the product the parted bond is only 0.48 Å longer than it was, so some of it remains, as a bridge or as in a σ complex."]}, "run_times": ["search over shapes, conformers and spins, with the learned potential OrbMol-v2, 3 runs (8 to 23 atoms): 16 to 102 s each on 4 vCPUs (AMD EPYC, Intel Xeon).", "ωB97X-D3(BJ) relaxations and vibrations, and single points in four functionals, in PySCF (15 atoms): 1,144 s on 8 vCPUs (AMD EPYC).", "ωB97X-D3(BJ) relaxations and vibrations, and single points in four functionals, in PySCF (8 atoms): 60 s on 4 vCPUs (AMD EPYC).", "ωB97X-D3(BJ) relaxations and vibrations, and single points in four functionals, in PySCF (23 atoms): 4,091 s on 16 vCPUs (AMD EPYC).", "search for a reaction's path, with the learned potential OrbMol-v2, 2 runs (23 atoms): 703 to 1,051 s each on 16 vCPUs (AMD EPYC, Intel Xeon).", "ωB97X-D3(BJ) saddle search and vibrations, and single points in four functionals, in PySCF (23 atoms): 1,911 s on 16 vCPUs (AMD EPYC).", "ωB97X-D3(BJ) relaxation of a complex, its vibrations, and single points in four functionals, in PySCF (23 atoms): 2,155 s on 16 vCPUs (AMD EPYC)."]}